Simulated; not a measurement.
{"material": "Fm-3m LaTe(100) on Cc Ga₂Se₃(010)", "family": "metals on semiconductors and insulators", "design": {"substrate": "Ga2Se3", "film": "LaTe", "fit": 1}, "method": "One abrupt interface between two stoichiometric slabs in vacuum, at 0 K, with the film strained to the substrate. Indices are on the axes of each space group's standard setting. Each crystal was relaxed beforehand in r²SCAN+rVV10 in VASP. The learned potential PET-MAD ranked its faces and endings, and with D3 chose the arrangement, and but for magnetic metals and some other magnets set the film's thinning and inner displacements and each slab's far face, which DFT holds as they are. r²SCAN+rVV10 in our DFT code (PAW, 480 eV, dipole correction) relaxed up to 6 Å on each side of the interface, and the same atoms of each slab alone, for up to three pairs of endings. The values are those of the pair with the highest work of separation less the cost of its two cuts, which is the potential's less what the bare slabs gain in DFT. Band edges are those of the unstrained bulk crystals in HSE06, plus any spin–orbit shift from r²SCAN in VASP, lined up by the atoms' potentials in each slab's middle, and followed to the interface along any field there.", "check_against_measurements": {"summary": "The barriers were compared with published measurements on 249 pairs, whatever face was measured and with a pair's two barriers related by its measured gap, and were 0.45 eV off for electrons and 0.53 for holes (root mean square), with the largest misses on wide gaps. Their differences between two substrates under one metal beat predicting none, though for electrons only narrowly without the gaps of over 5 eV, but those between two metals on one substrate didn't: they were 0.44 eV off against 0.38, though 70% of those measured at 0.2 eV or more had the right sign. The works were compared with those of 62 pairs, mostly from liquid drops on ceramics or glass and then raised by 28% (the median by which the solid metals' calculated surface energies exceed their liquids' measured surface tensions), and were 0.76 J/m² too high on average, most of all on nitrides, SiC and diamond, and their differences were worse than predicting none (1.04 against 0.54 J/m²). The dipole is unchecked. Where two metals' barriers were calculated to differ by 0.65 eV or more, the measured difference was typically a third of that, so a ranking of metals is the calculation's, and may not hold in real contacts. The 25 electron barriers that were calculated at 0.6 eV or less, with 1.5 eV or more for holes, were 0.5 eV too low on average. About a fifth of the library was added after this comparison: most of its magnets, ordered alloys and semimetals, every crystal of over 24 atoms, and those with Pr, Nd or a noble gas. Eleven electron barriers with those metals, seven of them Cr's, were then 0.77 eV off, or 0.43 without Cr on BN, which was 2.2 eV too low. Three more were stopped unfinished.", "properties": {"electron barrier": {"bar": "missed, with an error in a change of substrate of 0.63 eV, against a bar of 0.40 and 1.31 for predicting no change", "least_change_taken_as_resolved": "0.65 eV"}, "hole barrier": {"bar": "missed, with an error in a change of substrate of 0.80 eV, against a bar of 0.40 and 1.71 for predicting no change", "least_change_taken_as_resolved": "0.8 eV"}}, "failed": {"a barrier's change between two metals on one substrate": "an error of 0.44 eV, against a bar of 0.40 and 0.38 for predicting no change", "work of separation": "an error in a change of 1.04 J/m², against a bar of 0.45 and 0.54 for predicting no change"}}, "known_limit": "Against measurements of liquid metals on crystals with a gap, this method's works of separation did worse than predicting no change. They are those of ideal, clean faces, and can be many times the measured ones, above all on diamond, SiC and nitrides. Our DFT code often warns that a k-mesh, which is shifted off Γ, lacks the crystal's symmetry. For 107 bulk crystals with that warning, the HSE06 gaps were within 0.1 eV of VASP's. Its effect on the slabs is untested.", "warnings": ["Nothing tests how far the two crystals would react in time, or whether this interface could be grown. Other faces, endings or oxygen contents can give very different values."], "substrate": {"formula": "Ga2Se3", "space_group": "Cc", "lattice_lengths_A": [6.68, 11.665, 6.658], "face": "(010)", "cells_in_the_ending": 1, "outer_planes_before_relaxing": "GaSe₂, Ga₂Se₂ at 2.0 Å", "on_the_relaxed_bare_face": "each element's outermost atom lies at a depth of 0.0 Å for Se and 0.6 Å for Ga", "hse06_gap_eV": 2.06, "r2scan_rvv10_gap_without_spin_orbit_coupling_eV": 1.6, "spin_orbit_coupling_included": true, "bare_ionisation_energy_eV": 5.8, "bare_electron_affinity_eV": 3.75}, "film": {"formula": "LaTe", "space_group": "Fm-3m", "lattice_lengths_A": [6.466, 6.466, 6.466], "face": "(100)", "cells_in_the_ending": 1, "outer_planes_before_relaxing": "LaTe, LaTe at 3.2 Å", "on_the_relaxed_bare_face": "each element's outermost atom lies at a depth of 0.0 Å for Te and 0.4 Å for La", "note": "The lattice lengths are the unstrained crystal's, and the bare levels the strained film's.", "bare_work_function_eV": 2.79}, "fit": "6 cells of LaTe(100) on 3 of Ga₂Se₃(010), with [001] along [001], in 126.4 Å² and 168 atoms; the film is strained by +3.0% and −2.2% in the plane and +0.2% along its normal", "values": {"electron_barrier_eV": 0.49, "hole_barrier_eV": 1.57, "work_of_separation_J_per_m2": 1.29, "shortest_distance_across_A": 2.96, "interface_dipole_eV": -1.45}, "standard_errors": {}, "definitions": {"electron_barrier_eV": "The substrate's conduction edge less the Fermi level.", "hole_barrier_eV": "The Fermi level less the substrate's valence edge.", "work_of_separation_J_per_m2": "The energy to part the interface into two relaxed slabs, with the film still strained.", "shortest_distance_across_A": "The shortest distance between an atom of the substrate and one of the film.", "interface_dipole_eV": "How far joining raises the film's levels against the substrate's, from where a common vacuum level puts them."}, "search": ["the learned potential PET-MAD, with D3's dispersion, relaxed 32 placings, and has a work of separation of 1.32 J/m² for this one", "Ga₂Se₃ ends, before relaxing and in one cell of its face, in GaSe₂, Ga₂Se₂ at 2.0 Å", "LaTe ends, before relaxing and in one cell of its face, in LaTe, LaTe at 3.2 Å"], "other_endings": [], "bonding": "shortest distance across 2.96 Å (La–Se, the film's atom first); contacts within 1.17 times their covalent radii and 0.7 Å of both atoms' shortest: La–Se 8.7 per nm² at 2.96–3.56 Å, La–Ga 4.7 per nm² at 3.00–3.60 Å", "structure": {"cell_A": [[6.658, 0.0, 0.0], [0.232, 18.981, 0.0], [0.0, 0.0, 48.0]], "symbols": "Se Se Ga Se Ga Ga Se Ga Se Se Se Se Ga Se Ga Ga Se Ga Se Se Se Se Ga Se Ga Ga Se Ga Se Se Se Se Ga Se Ga Ga Se Ga Se Se Se Se Ga Se Ga Ga Se Ga Se Se Se Se Ga Se Ga Ga Se Ga Se Se Se Se Ga Se Ga Ga Se Ga Se Se Se Se Ga Se Ga Ga Se Ga Se Se Se Se Ga Se Ga Ga Se Ga Se Se Se Se Ga Se Ga Ga Se Ga Se Se Se Se Ga Se Ga Ga Se Ga Se Se Se Se Ga Se Ga Ga Se Ga Se Se La Te La Te La Te La Te La Te La Te La Te La Te La Te La Te La Te La Te La Te La Te La Te La Te La Te La Te La Te La Te La Te La Te La Te La Te", "substrate_atoms": 120, "positions_from_the_learned_potential_A": [[2.2, 5.34, 6.78], [0.12, 2.29, 6.93], [6.29, 0.07, 7.39], [3.29, 2.24, 8.76], [5.6, 2.98, 8.87], [1.28, 6.08, 8.85], [5.57, 5.41, 9.05], [2.27, 3.16, 10.79], [2.35, 5.49, 10.86], [0.04, 2.11, 10.88], [3.37, 2.11, 12.72], [5.71, 5.5, 12.74], [5.58, 3.17, 12.79], [2.21, 5.43, 14.6], [4.55, 6.13, 14.68], [2.3, 2.97, 14.75], [6.61, 2.26, 14.83], [3.32, 0.0, 16.65], [3.45, 2.33, 16.69], [5.62, 5.27, 16.71], [2.29, 5.27, 18.56], [0.12, 2.33, 18.58], [6.65, 0.0, 18.62], [3.28, 2.26, 20.44], [5.62, 2.97, 20.51], [1.22, 6.13, 20.58], [5.54, 5.43, 20.66], [2.25, 3.17, 22.48], [2.38, 5.5, 22.52], [0.04, 2.11, 22.54], [3.37, 2.08, 24.39], [5.84, 5.52, 24.39], [5.57, 3.21, 24.4], [2.4, 5.41, 26.11], [4.79, 6.08, 26.39], [2.21, 2.98, 26.33], [6.51, 2.31, 26.46], [3.55, 18.37, 28.5], [3.12, 2.16, 28.43], [5.9, 5.41, 28.47], [6.72, 11.66, 6.78], [4.63, 8.62, 6.93], [4.15, 6.4, 7.39], [1.15, 8.56, 8.76], [3.46, 9.31, 8.87], [5.8, 12.4, 8.85], [3.43, 11.74, 9.05], [0.13, 9.49, 10.79], [0.2, 11.82, 10.86], [4.56, 8.44, 10.88], [1.22, 8.44, 12.72], [3.57, 11.82, 12.74], [3.44, 9.49, 12.79], [6.73, 11.75, 14.6], [2.41, 12.46, 14.68], [0.15, 9.3, 14.75], [4.47, 8.59, 14.83], [1.18, 6.33, 16.65], [1.31, 8.66, 16.69], [3.48, 11.6, 16.71], [0.15, 11.6, 18.56], [4.64, 8.66, 18.58], [4.51, 6.33, 18.62], [1.14, 8.59, 20.44], [3.48, 9.3, 20.51], [5.74, 12.46, 20.58], [3.4, 11.75, 20.66], [6.77, 9.49, 22.48], [0.24, 11.82, 22.52], [4.55, 8.44, 22.54], [1.26, 8.42, 24.41], [3.55, 11.8, 24.46], [3.48, 9.46, 24.49], [6.59, 11.73, 26.23], [2.26, 12.43, 26.29], [0.2, 9.31, 26.4], [4.56, 8.56, 26.56], [1.98, 5.85, 28.44], [1.48, 8.51, 28.28], [3.06, 12.05, 28.56], [4.57, 17.99, 6.78], [2.49, 14.95, 6.93], [2.01, 12.73, 7.39], [5.66, 14.89, 8.76], [1.32, 15.63, 8.87], [3.65, 18.73, 8.85], [1.29, 18.06, 9.05], [4.64, 15.82, 10.79], [4.72, 18.15, 10.86], [2.42, 14.77, 10.88], [5.74, 14.76, 12.72], [1.42, 18.15, 12.74], [1.3, 15.82, 12.79], [4.58, 18.08, 14.6], [0.27, 18.79, 14.68], [4.67, 15.63, 14.75], [2.33, 14.92, 14.83], [5.7, 12.66, 16.65], [5.82, 14.99, 16.69], [1.34, 17.93, 16.71], [4.67, 17.93, 18.56], [2.5, 14.99, 18.58], [2.37, 12.66, 18.62], [5.66, 14.92, 20.44], [1.34, 15.63, 20.51], [3.6, 18.79, 20.58], [1.26, 18.08, 20.66], [4.62, 15.82, 22.48], [4.75, 18.15, 22.52], [2.41, 14.76, 22.54], [5.75, 14.72, 24.39], [1.27, 18.18, 24.42], [1.29, 15.84, 24.44], [4.34, 18.07, 26.12], [6.68, 18.82, 26.29], [4.66, 15.67, 26.32], [2.33, 14.92, 26.5], [5.76, 12.3, 28.58], [5.77, 14.93, 28.37], [0.68, 18.2, 28.5], [4.4, 0.95, 40.8], [1.07, 0.95, 41.22], [1.08, 0.95, 37.89], [4.41, 0.95, 37.73], [4.48, 0.95, 34.6], [1.17, 0.93, 34.47], [1.38, 0.9, 30.67], [4.68, 0.99, 31.45], [4.48, 7.28, 40.8], [1.15, 7.28, 41.22], [1.16, 7.28, 37.89], [4.48, 7.28, 37.73], [4.33, 7.28, 34.6], [1.01, 7.27, 34.47], [0.78, 7.23, 30.79], [4.18, 7.38, 31.4], [1.11, 4.12, 40.8], [4.44, 4.12, 41.22], [4.45, 4.12, 37.89], [1.12, 4.12, 37.73], [1.1, 4.1, 34.6], [4.41, 4.12, 34.48], [4.17, 4.18, 30.49], [0.94, 4.03, 31.45], [4.55, 13.61, 40.8], [1.23, 13.61, 41.22], [1.23, 13.61, 37.89], [4.56, 13.61, 37.73], [4.59, 13.61, 34.65], [1.25, 13.6, 34.51], [1.23, 13.54, 30.52], [4.59, 13.66, 31.55], [1.19, 10.45, 40.8], [4.52, 10.44, 41.22], [4.52, 10.44, 37.89], [1.19, 10.44, 37.73], [1.11, 10.45, 34.63], [4.44, 10.44, 34.47], [4.34, 10.57, 30.77], [1.01, 10.47, 31.5], [1.26, 16.77, 40.8], [4.6, 16.77, 41.22], [4.6, 16.77, 37.89], [1.27, 16.77, 37.73], [1.39, 16.75, 34.61], [4.74, 16.77, 34.47], [5.07, 16.78, 30.7], [1.66, 16.64, 31.46]], "relaxed_positions_A": [[2.2, 5.34, 6.78], [0.12, 2.29, 6.93], [6.29, 0.07, 7.39], [3.29, 2.24, 8.76], [5.6, 2.98, 8.87], [1.28, 6.08, 8.85], [5.57, 5.41, 9.05], [2.27, 3.16, 10.79], [2.35, 5.49, 10.86], [0.04, 2.11, 10.88], [3.37, 2.11, 12.72], [5.71, 5.5, 12.74], [5.58, 3.17, 12.79], [2.21, 5.43, 14.6], [4.55, 6.13, 14.68], [2.3, 2.97, 14.75], [6.61, 2.26, 14.83], [3.32, 0.0, 16.65], [3.45, 2.33, 16.69], [5.62, 5.27, 16.71], [2.29, 5.27, 18.56], [0.12, 2.33, 18.58], [6.65, 0.0, 18.62], [3.28, 2.26, 20.44], [5.62, 2.97, 20.51], [1.22, 6.13, 20.58], [5.54, 5.43, 20.66], [2.25, 3.17, 22.48], [2.38, 5.5, 22.52], [0.04, 2.11, 22.54], [3.37, 2.09, 24.38], [5.83, 5.52, 24.36], [5.57, 3.22, 24.41], [2.41, 5.38, 26.11], [4.78, 6.05, 26.39], [2.23, 2.96, 26.36], [6.52, 2.3, 26.44], [3.5, 18.4, 28.46], [3.14, 2.13, 28.43], [5.87, 5.37, 28.44], [6.72, 11.66, 6.78], [4.63, 8.62, 6.93], [4.15, 6.4, 7.39], [1.15, 8.56, 8.76], [3.46, 9.31, 8.87], [5.8, 12.4, 8.85], [3.43, 11.74, 9.05], [0.13, 9.49, 10.79], [0.2, 11.82, 10.86], [4.56, 8.44, 10.88], [1.22, 8.44, 12.72], [3.57, 11.82, 12.74], [3.44, 9.49, 12.79], [6.73, 11.75, 14.6], [2.41, 12.46, 14.68], [0.15, 9.3, 14.75], [4.47, 8.59, 14.83], [1.18, 6.33, 16.65], [1.31, 8.66, 16.69], [3.48, 11.6, 16.71], [0.15, 11.6, 18.56], [4.64, 8.66, 18.58], [4.51, 6.33, 18.62], [1.14, 8.59, 20.44], [3.48, 9.3, 20.51], [5.74, 12.46, 20.58], [3.4, 11.75, 20.66], [6.77, 9.49, 22.48], [0.24, 11.82, 22.52], [4.55, 8.44, 22.54], [1.23, 8.44, 24.41], [3.53, 11.79, 24.48], [3.46, 9.46, 24.5], [6.59, 11.75, 26.27], [2.26, 12.41, 26.35], [0.17, 9.32, 26.43], [4.53, 8.53, 26.54], [1.85, 5.9, 28.4], [1.44, 8.47, 28.26], [3.1, 12.02, 28.61], [4.57, 17.99, 6.78], [2.49, 14.95, 6.93], [2.01, 12.73, 7.39], [5.66, 14.89, 8.76], [1.32, 15.63, 8.87], [3.65, 18.73, 8.85], [1.29, 18.06, 9.05], [4.64, 15.82, 10.79], [4.72, 18.15, 10.86], [2.42, 14.77, 10.88], [5.74, 14.76, 12.72], [1.42, 18.15, 12.74], [1.3, 15.82, 12.79], [4.58, 18.08, 14.6], [0.27, 18.79, 14.68], [4.67, 15.63, 14.75], [2.33, 14.92, 14.83], [5.7, 12.66, 16.65], [5.82, 14.99, 16.69], [1.34, 17.93, 16.71], [4.67, 17.93, 18.56], [2.5, 14.99, 18.58], [2.37, 12.66, 18.62], [5.66, 14.92, 20.44], [1.34, 15.63, 20.51], [3.6, 18.79, 20.58], [1.26, 18.08, 20.66], [4.62, 15.82, 22.48], [4.75, 18.15, 22.52], [2.41, 14.76, 22.54], [5.74, 14.73, 24.37], [1.27, 18.17, 24.39], [1.28, 15.84, 24.45], [4.35, 18.09, 26.1], [6.71, 18.81, 26.3], [4.64, 15.69, 26.31], [2.32, 14.91, 26.48], [5.68, 12.45, 28.59], [5.77, 14.98, 28.32], [0.8, 18.17, 28.46], [4.4, 0.95, 40.79], [1.08, 0.95, 41.2], [1.08, 0.95, 37.87], [4.41, 0.95, 37.72], [4.52, 0.96, 34.6], [1.19, 0.93, 34.39], [1.39, 0.88, 30.78], [4.71, 1.01, 31.42], [4.48, 7.28, 40.79], [1.16, 7.28, 41.2], [1.16, 7.28, 37.87], [4.49, 7.28, 37.72], [4.35, 7.27, 34.58], [1.01, 7.26, 34.41], [0.78, 7.22, 30.87], [4.16, 7.38, 31.35], [1.11, 4.12, 40.79], [4.45, 4.11, 41.2], [4.45, 4.11, 37.87], [1.12, 4.11, 37.72], [1.07, 4.09, 34.59], [4.39, 4.12, 34.37], [4.16, 4.18, 30.55], [0.92, 4.01, 31.42], [4.56, 13.61, 40.79], [1.23, 13.61, 41.2], [1.24, 13.6, 37.87], [4.57, 13.6, 37.72], [4.62, 13.61, 34.64], [1.28, 13.59, 34.4], [1.26, 13.48, 30.73], [4.62, 13.72, 31.53], [1.19, 10.44, 40.79], [4.52, 10.44, 41.2], [4.53, 10.44, 37.87], [1.2, 10.44, 37.72], [1.1, 10.44, 34.62], [4.43, 10.45, 34.41], [4.39, 10.6, 30.97], [1.02, 10.4, 31.47], [1.27, 16.77, 40.79], [4.6, 16.77, 41.2], [4.6, 16.77, 37.87], [1.28, 16.77, 37.72], [1.41, 16.75, 34.6], [4.75, 16.78, 34.42], [5.08, 16.81, 30.7], [1.68, 16.63, 31.44]], "largest_force_eV_per_A": 0.042}, "run_times": ["structure search with the learned potential PET-MAD and D3 (168 atoms): 233 s on 16 vCPUs (Intel Xeon).", "r²SCAN+rVV10 potentials and edges of a bulk crystal in our DFT code (10 atoms): 39 s on 16 vCPUs (AMD EPYC).", "HSE06 band edges of a bulk crystal in our DFT code (10 atoms): 19 s on 16 vCPUs (AMD EPYC).", "r²SCAN+rVV10 relaxation of a slab in our DFT code, 3 runs (48 to 168 atoms): 54 to 1,898 s each on 16 vCPUs (Intel Xeon).", "r²SCAN+rVV10 single point of a slab in our DFT code (168 atoms): 392 s on 60 vCPUs (AMD EPYC).", "r²SCAN+rVV10 single point of a slab in our DFT code, 2 runs (48 to 120 atoms): 77 to 530 s each on 16 vCPUs (Intel Xeon)."]}